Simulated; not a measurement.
{"series": "Reactions of SiH3N(CH3)2 in the gas: abstraction at C–H", "what_changes": "the other molecule", "about": "These values are gathered from the members' own records, and the series may have further members that aren't given here. A pair of members is compared in the methods that have both. The methods disagree on it if two put it in opposite orders, each by more than any stated margin, and it's otherwise too close to tell if one is within that margin. Signs are counted likewise. A percentage is null where the mean size is within the margin. Agreement between methods doesn't show that they're right.", "quantities": [{"quantity": "the reaction's enthalpy at 298 K, in kJ/mol", "methods_and_checks": ["Single points in def2-TZVPD in PySCF, on ωB97X-D3(BJ) structures (or in a few cases ωB97X-V's) that the learned potential OrbMol-v2 proposed, with harmonic thermal terms. Each is one reaction of free molecules in the gas, which was listed by rule, and the pair may react faster in another way. Against measurements on small molecules, ωB97M-V missed three of our five marks. Its reaction enthalpies are off by 7 kJ/mol on average (8%) in 27 cases with no transition metal, which passed, and by 20 (24%) in 14 with one, which missed. Its 16 rates of abstraction are off threefold on average, which passed. Its 12 other rates are off twentyfold, and their changes between like cases by 106%, which missed. The worst are its only two of transition metals: Ti(NMe2)4 with NH3 is ten million times too slow, for no known reason, and Fe(CO)4 with H2, which changes spin, 20,000 times too fast. Its 20 activation energies are off by 7 kJ/mol (42%), which missed. In that order CCSD(T), which lacks that Ti case, is off by 6%, 16%, elevenfold, eightfold and 21%. Four more cases have no calculated rate. Nearly all the rates are of silanes and germanes, and none is of Mo, W, Ru, Rh or Ir, nor of an exchange between centres, a silylation, an addition to an oxo or a transfer of O."], "members": [{"member": "SiH3N(CH3)2 + Br → SiH3N(CH2)(CH3) + HBr", "ωB97M-V": 23.1, "PW6B95-D3(BJ)": 14.8, "PBE0-D3(BJ)": 11.3, "r²SCAN-D4": -0.2}, {"member": "SiH3N(CH3)2 + CF3 → SiH3N(CH2)(CH3) + CHF3", "ωB97M-V": -63.8, "PW6B95-D3(BJ)": -59.2, "PBE0-D3(BJ)": -56.2, "r²SCAN-D4": -55.7}, {"member": "SiH3N(CH3)2 + CH3 → SiH3N(CH2)(CH3) + CH4", "ωB97M-V": -57.5, "PW6B95-D3(BJ)": -62.8, "PBE0-D3(BJ)": -57.4, "r²SCAN-D4": -55.1}, {"member": "SiH3N(CH3)2 + Cl → SiH3N(CH2)(CH3) + HCl", "ωB97M-V": -49.9, "PW6B95-D3(BJ)": -52.3, "PBE0-D3(BJ)": -54.0, "r²SCAN-D4": -63.3}, {"member": "SiH3N(CH3)2 + F → SiH3N(CH2)(CH3) + HF", "ωB97M-V": -179.3, "PW6B95-D3(BJ)": -182.0, "PBE0-D3(BJ)": -180.0, "r²SCAN-D4": -190.5}, {"member": "SiH3N(CH3)2 + H → SiH3N(CH2)(CH3) + H2", "ωB97M-V": -49.9, "PW6B95-D3(BJ)": -54.6, "PBE0-D3(BJ)": -46.3, "r²SCAN-D4": -63.9}, {"member": "SiH3N(CH3)2 + NH2 → SiH3N(CH2)(CH3) + NH3", "ωB97M-V": -65.8, "PW6B95-D3(BJ)": -67.9, "PBE0-D3(BJ)": -65.9, "r²SCAN-D4": -65.3}, {"member": "SiH3N(CH3)2 + O → SiH3N(CH2)(CH3) + OH (O as a triplet)", "ωB97M-V": -48.5, "PW6B95-D3(BJ)": -49.6, "PBE0-D3(BJ)": -53.9, "r²SCAN-D4": -70.1}, {"member": "SiH3N(CH3)2 + OH → SiH3N(CH2)(CH3) + H2O", "ωB97M-V": -108.3, "PW6B95-D3(BJ)": -110.0, "PBE0-D3(BJ)": -109.2, "r²SCAN-D4": -113.5}], "agreement": {"margin": 4.0, "all methods": {"on_each_member's_sign": {"agree": 8, "disagree": 0, "too_close_to_tell": 1}, "on_each_pair's_order": {"agree": 22, "disagree": 8, "too_close_to_tell": 6}}, "PW6B95-D3(BJ) against ωB97M-V": {"on_each_member's_sign": {"agree": 9, "disagree": 0}, "on_each_pair's_order": {"agree": 31, "disagree": 0, "too_close_to_tell": 5}, "mean_difference": -2.63, "mean_absolute_difference_as_percent_of_the_mean_size": 5.1, "mean_absolute_difference_in_changes_between_members_as_percent_of_their_mean_size": 6.8}, "PBE0-D3(BJ) against ωB97M-V": {"on_each_member's_sign": {"agree": 9, "disagree": 0}, "on_each_pair's_order": {"agree": 27, "disagree": 0, "too_close_to_tell": 9}, "mean_difference": -1.3, "mean_absolute_difference_as_percent_of_the_mean_size": 5.3, "mean_absolute_difference_in_changes_between_members_as_percent_of_their_mean_size": 11.0}, "r²SCAN-D4 against ωB97M-V": {"on_each_member's_sign": {"agree": 8, "disagree": 0, "too_close_to_tell": 1}, "on_each_pair's_order": {"agree": 22, "disagree": 7, "too_close_to_tell": 7}, "mean_difference": -8.63, "mean_absolute_difference_as_percent_of_the_mean_size": 15.4, "mean_absolute_difference_in_changes_between_members_as_percent_of_their_mean_size": 22.7}}}, {"quantity": "the enthalpy of the fastest path's highest saddle over the free reactants at 298 K, in kJ/mol", "methods_and_checks": ["Single points in def2-TZVPD in PySCF, on ωB97X-D3(BJ) structures (or in a few cases ωB97X-V's) that the learned potential OrbMol-v2 proposed, with harmonic thermal terms. Each is one reaction of free molecules in the gas, which was listed by rule, and the pair may react faster in another way. Against measurements on small molecules, ωB97M-V missed three of our five marks. Its reaction enthalpies are off by 7 kJ/mol on average (8%) in 27 cases with no transition metal, which passed, and by 20 (24%) in 14 with one, which missed. Its 16 rates of abstraction are off threefold on average, which passed. Its 12 other rates are off twentyfold, and their changes between like cases by 106%, which missed. The worst are its only two of transition metals: Ti(NMe2)4 with NH3 is ten million times too slow, for no known reason, and Fe(CO)4 with H2, which changes spin, 20,000 times too fast. Its 20 activation energies are off by 7 kJ/mol (42%), which missed. In that order CCSD(T), which lacks that Ti case, is off by 6%, 16%, elevenfold, eightfold and 21%. Four more cases have no calculated rate. Nearly all the rates are of silanes and germanes, and none is of Mo, W, Ru, Rh or Ir, nor of an exchange between centres, a silylation, an addition to an oxo or a transfer of O."], "members": [{"member": "SiH3N(CH3)2 + CF3 → SiH3N(CH2)(CH3) + CHF3", "ωB97M-V": 13.5, "PW6B95-D3(BJ)": 7.7, "PBE0-D3(BJ)": 2.8, "r²SCAN-D4": -3.8}, {"member": "SiH3N(CH3)2 + CH3 → SiH3N(CH2)(CH3) + CH4", "ωB97M-V": 36.9, "PW6B95-D3(BJ)": 25.1, "PBE0-D3(BJ)": 20.0, "r²SCAN-D4": 19.3}, {"member": "SiH3N(CH3)2 + H → SiH3N(CH2)(CH3) + H2", "ωB97M-V": 14.3, "PW6B95-D3(BJ)": 4.0, "PBE0-D3(BJ)": -0.1, "r²SCAN-D4": -17.1}, {"member": "SiH3N(CH3)2 + NH2 → SiH3N(CH2)(CH3) + NH3", "ωB97M-V": 16.2, "PW6B95-D3(BJ)": 3.9, "PBE0-D3(BJ)": -2.7, "r²SCAN-D4": -11.0}, {"member": "SiH3N(CH3)2 + O → SiH3N(CH2)(CH3) + OH (O as a triplet)", "ωB97M-V": -5.6, "PW6B95-D3(BJ)": -21.2, "PBE0-D3(BJ)": -25.3, "r²SCAN-D4": -48.5}], "agreement": {"margin": 4.0, "all methods": {"on_each_member's_sign": {"agree": 2, "disagree": 2, "too_close_to_tell": 1}, "on_each_pair's_order": {"agree": 7, "disagree": 0, "too_close_to_tell": 3}}, "PW6B95-D3(BJ) against ωB97M-V": {"on_each_member's_sign": {"agree": 3, "disagree": 0, "too_close_to_tell": 2}, "on_each_pair's_order": {"agree": 7, "disagree": 0, "too_close_to_tell": 3}, "mean_difference": -11.2, "mean_absolute_difference_as_percent_of_the_mean_size": 64.5, "mean_absolute_difference_in_changes_between_members_as_percent_of_their_mean_size": 24.6}, "PBE0-D3(BJ) against ωB97M-V": {"on_each_member's_sign": {"agree": 2, "disagree": 0, "too_close_to_tell": 3}, "on_each_pair's_order": {"agree": 7, "disagree": 0, "too_close_to_tell": 3}, "mean_difference": -16.1, "mean_absolute_difference_as_percent_of_the_mean_size": 93.2, "mean_absolute_difference_in_changes_between_members_as_percent_of_their_mean_size": 25.7}, "r²SCAN-D4 against ωB97M-V": {"on_each_member's_sign": {"agree": 2, "disagree": 2, "too_close_to_tell": 1}, "on_each_pair's_order": {"agree": 7, "disagree": 0, "too_close_to_tell": 3}, "mean_difference": -27.3, "mean_absolute_difference_as_percent_of_the_mean_size": 157.7, "mean_absolute_difference_in_changes_between_members_as_percent_of_their_mean_size": 74.1}}}]}